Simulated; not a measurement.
{"series": "Local modes of C_O–La_Hf in polar orthorhombic HfO₂, by charge", "what_changes": "the charge", "about": "These values are gathered from the members' own records, and the series may have further members that aren't given here. A pair of members is compared in the methods that have both. The methods disagree on it if two put it in opposite orders, each by more than any stated margin, and it's otherwise too close to tell if one is within that margin. Signs are counted likewise. A percentage is null where the mean size is within the margin. Agreement between methods doesn't show that they're right.", "quantities": [{"quantity": "the harmonic wavenumber of the highest local vibrational mode of the defect's light atoms and their neighbours, in cm⁻¹", "methods_and_checks": ["Plane-wave PAW DFT in VASP, by finite displacements, in cells of 64 to 224 sites. Each method relaxes the defect itself, on one fixed lattice. A mode counts as local only outside the host's phonon bands, so a defect with none may still vibrate faster than one whose mode lies in a gap between them. Another method's value is for the mode that is highest in r²SCAN, though it may not be that method's own highest. It's r²SCAN's value times their ratio, which may be from a smaller cell or fewer k-points. A small v is a vacancy. For modes of heavier atoms, r²SCAN passed a check against 45 measured lines in semiconductors, with none in an oxide. It found no mode for one. Its harmonic values of the rest were 2.0% off on average and 9% at worst, and its changes between defects in one host were 8% off, with the right sign in 269 of the 270 that were over 3%. HSE06 was about 2% off, and PBEsol and RPBE 3 to 4% too low."], "members": [{"member": "-1", "note": "In r²SCAN it lies 12% above the host's phonon bands. The light atom with the largest share is C (87%), which is nearest to O at 1.58 Å and Hf at 2.11 Å.", "r²SCAN": 879.0, "HSE06": 882.0, "PBEsol": 859.0, "RPBE": 870.0}, {"member": "+1", "note": "In r²SCAN it lies 11% above the host's phonon bands. The light atom with the largest share is C (66%), which is nearest to O at 1.50 Å and O at 1.51 Å.", "r²SCAN": 874.0, "HSE06": 915.0, "PBEsol": 872.0, "RPBE": 853.0}], "agreement": {"margin": 10.0, "all methods": {"on_each_member's_sign": {"agree": 2, "disagree": 0}, "on_each_pair's_order": {"agree": 0, "disagree": 1}}, "HSE06 against r²SCAN": {"on_each_member's_sign": {"agree": 2, "disagree": 0}, "on_each_pair's_order": {"agree": 0, "disagree": 0, "too_close_to_tell": 1}, "mean_difference": 22.0, "mean_absolute_difference_as_percent_of_the_mean_size": 2.5, "mean_absolute_difference_in_changes_between_members_as_percent_of_their_mean_size": null}, "PBEsol against r²SCAN": {"on_each_member's_sign": {"agree": 2, "disagree": 0}, "on_each_pair's_order": {"agree": 0, "disagree": 0, "too_close_to_tell": 1}, "mean_difference": -11.0, "mean_absolute_difference_as_percent_of_the_mean_size": 1.3, "mean_absolute_difference_in_changes_between_members_as_percent_of_their_mean_size": null}, "RPBE against r²SCAN": {"on_each_member's_sign": {"agree": 2, "disagree": 0}, "on_each_pair's_order": {"agree": 0, "disagree": 0, "too_close_to_tell": 1}, "mean_difference": -15.0, "mean_absolute_difference_as_percent_of_the_mean_size": 1.7, "mean_absolute_difference_in_changes_between_members_as_percent_of_their_mean_size": null}}}]}